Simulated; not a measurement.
{"series": "Adsorption of HfCl4 on amorphous Al₂O₃", "what_changes": "how the surface is ended", "about": "These values are gathered from the members' own records, and the series may have further members that aren't given here. A pair of members is compared in the methods that have both. The methods disagree on it if two put it in opposite orders, each by more than any stated margin, and it's otherwise too close to tell if one is within that margin. Signs are counted likewise. A percentage is null where the mean size is within the margin. Agreement between methods doesn't show that they're right.", "quantities": [{"quantity": "adsorption energy, in eV", "methods_and_checks": ["Plane-wave PAW DFT, with one adsorbate in a periodic slab's cell. A learned potential proposed the poses, r²SCAN+rVV10 relaxed the best, and the other functionals took its lowest structure, which they relaxed again on metals and left as it was elsewhere, so another form may be lower in them. Each value is for the lowest structure found in which the adsorbate stays whole, counted from the clean slab and the free adsorbate, and is negative for binding. A member that reacted in every start, or in effect in its lowest structure, is missing. Reactions weren't searched for and no barrier was calculated, so a member with no remark on a lower product may be only metastable too. Members can also differ in their cell, as each one's coverage shows, and unlike surfaces in their slab's thickness and in how fully they're ended."], "members": [{"member": "bare amorphous Al₂O₃", "note": "0.9 per nm²; Hf bonded to the surface's O at 2.13 Å; the search also met a lower product of a reaction, at -3.25 eV in r²SCAN+rVV10; its class is unchecked against measurements. ", "r²SCAN+rVV10": -3.08, "rev-vdW-DF2": -2.72, "RPBE-D3": -2.42, "HSE06-D3": -3.25, "ωB97M-V": -3.14}, {"member": "amorphous Al₂O₃ with 7.2 F per nm²", "note": "0.9 per nm²; Hf bonded to the surface's O at 1.87 Å, with 3 Al–O and 1 Al–F bonds of the slab opened, reaching below the outermost atoms, in effect an addition, in which the metal has largely pulled an O out of the surface; counted from a metastable form of the clean slab; the search also met a lower product of a reaction, at -1.91 eV in r²SCAN+rVV10; its class is unchecked against measurements", "r²SCAN+rVV10": -1.78, "rev-vdW-DF2": -1.44, "RPBE-D3": -1.28, "HSE06-D3": -1.99, "ωB97M-V": -1.82}, {"member": "amorphous Al₂O₃ with 7.2 OH per nm²", "note": "0.9 per nm²; Hf bonded to the surface's O at 2.19 Å, hydrogen-bonded, with 1 O–H bond of the slab opened; counted from a metastable form of the clean slab; its class is unchecked against measurements", "r²SCAN+rVV10": -2.61, "rev-vdW-DF2": -2.15, "RPBE-D3": -1.84, "HSE06-D3": -2.77, "ωB97M-V": -2.84}], "agreement": {"margin": 0.05, "all methods": {"on_each_member's_sign": {"agree": 3, "disagree": 0}, "on_each_pair's_order": {"agree": 3, "disagree": 0}}, "rev-vdW-DF2 against r²SCAN+rVV10": {"on_each_member's_sign": {"agree": 3, "disagree": 0}, "on_each_pair's_order": {"agree": 3, "disagree": 0}, "mean_difference": 0.387, "mean_absolute_difference_as_percent_of_the_mean_size": 15.5, "mean_absolute_difference_in_changes_between_members_as_percent_of_their_mean_size": 9.2}, "RPBE-D3 against r²SCAN+rVV10": {"on_each_member's_sign": {"agree": 3, "disagree": 0}, "on_each_pair's_order": {"agree": 3, "disagree": 0}, "mean_difference": 0.643, "mean_absolute_difference_as_percent_of_the_mean_size": 25.8, "mean_absolute_difference_in_changes_between_members_as_percent_of_their_mean_size": 20.8}, "HSE06-D3 against r²SCAN+rVV10": {"on_each_member's_sign": {"agree": 3, "disagree": 0}, "on_each_pair's_order": {"agree": 3, "disagree": 0}, "mean_difference": -0.18, "mean_absolute_difference_as_percent_of_the_mean_size": 7.2, "mean_absolute_difference_in_changes_between_members_as_percent_of_their_mean_size": 3.8}, "ωB97M-V against r²SCAN+rVV10": {"on_each_member's_sign": {"agree": 3, "disagree": 0}, "on_each_pair's_order": {"agree": 3, "disagree": 0}, "mean_difference": -0.11, "mean_absolute_difference_as_percent_of_the_mean_size": 4.4, "mean_absolute_difference_in_changes_between_members_as_percent_of_their_mean_size": 14.6}}}]}